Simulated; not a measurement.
{"material": "Pn-3m Cu₂O(110) on Fddd InOF(101)", "family": "junctions of semiconductors and insulators", "design": {"substrate": "InOF", "film": "Cu2O", "fit": 1}, "method": "One abrupt interface between two stoichiometric slabs in vacuum, at 0 K, with the film strained to the substrate. Indices are on the axes of each space group's standard setting. Each crystal was relaxed beforehand in r²SCAN+rVV10 in VASP. The learned potential PET-MAD ranked its faces and endings, and with D3 chose the arrangement, and but for magnetic metals and some other magnets set the film's thinning and inner displacements and each slab's far face, which DFT holds as they are. r²SCAN+rVV10 in our DFT code (PAW, 480 eV, dipole correction) relaxed up to 6 Å on each side of the interface, and the same atoms of each slab alone, for up to three pairs of endings. The values are those of the pair with the highest work of separation less the cost of its two cuts, which is the potential's less what the bare slabs gain in DFT. That pair's bare film is then compared, by its shape, with a table, made once beforehand, of the substrates that this library's calculations relaxed for the same cut of its face. Here the most like of them lies clearly above the lowest in a cell that tiles this one, of those with no more paired anions. So the film is also started from that lowest slab, strained to fit, and relaxed and run in the same way as the search's. It ends 0.30 J/m² lower, so the work of separation, the film's bare levels and the dipole are that film's. The field that carries the film's band edges to the interface in the joined cell is still fitted with the search's own film. Band edges are those of the unstrained bulk crystals in HSE06, plus any spin–orbit shift, lined up by the atoms' potentials in each slab's middle, and followed to the interface along any field there. The spin–orbit shifts of InOF and Cu₂O are from r²SCAN in VASP.", "check_against_measurements": {"summary": "The valence offsets were compared with published measurements on 103 pairs, whatever face was measured, and the conduction offsets on 40, many of them derived from measured gaps. They were 0.91 and 0.93 eV off (root mean square). Half of the valence offsets were within 0.38 eV, but 19 missed by over 1 eV, and the worst by 3.9 eV. Sorted afterwards, those with a face that is said to be made neutral by a partly filled plane, or with a warning of a field, did no better than predicting no change, and those with a gap of over 6 eV were about 1.2 eV off. The work and the dipole are unchecked. About a fifth of the library was added after this comparison: most of its magnets, ordered alloys and semimetals, every crystal of over 24 atoms, and those with Pr, Nd or a noble gas.", "properties": {"valence offset": {"bar": "missed, with a mean error in a change of 0.92 eV, against a bar of 0.35 and 1.76 for predicting no change", "least_change_taken_as_resolved": "0.95 eV"}, "conduction offset": {"bar": "missed, with a mean error in a change of 0.70 eV, against a bar of 0.35 and 1.42 for predicting no change", "least_change_taken_as_resolved": "0.95 eV"}}}, "known_limit": "Our DFT code often warns that a k-mesh, which is shifted off Γ, lacks the crystal's symmetry. For 107 bulk crystals with that warning, the HSE06 gaps were within 0.1 eV of VASP's. Its effect on the slabs is untested.", "warnings": ["Nothing tests how far the two crystals would react in time, or whether this interface could be grown. Other faces, endings or oxygen contents can give very different values."], "caution": "Some of these results are doubtful; see the notes after them.", "substrate": {"formula": "InOF", "space_group": "Fddd", "lattice_lengths_A": [7.045, 8.39, 10.218], "face": "(101)", "cells_in_the_ending": 1, "outer_planes_before_relaxing": "F, O₂ at 0.7 Å, In₄F₂ at 1.5 Å, O₂ at 2.2 Å (the cut goes through a plane of F₂, and leaves it partly filled, with F)", "on_the_relaxed_bare_face": "each element's outermost atom lies at a depth of 0.0 Å for F, 0.6 Å for O and 1.2 Å for In", "hse06_gap_eV": 3.14, "r2scan_rvv10_gap_without_spin_orbit_coupling_eV": 2.12, "spin_orbit_coupling_included": true, "bare_ionisation_energy_eV": 8.41, "bare_electron_affinity_eV": 5.27}, "film": {"formula": "Cu2O", "space_group": "Pn-3m", "lattice_lengths_A": [4.24, 4.24, 4.24], "face": "(110)", "cells_in_the_ending": 1, "outer_planes_before_relaxing": "Cu, Cu₂O₂ at 1.5 Å, Cu₂ at 3.0 Å (the cut goes through a plane of Cu₂, and leaves it partly filled, with Cu)", "on_the_relaxed_bare_face": "each element's outermost atom lies at a depth of 0.0 Å for Cu and 0.2 Å for O", "note": "The lattice lengths are the unstrained crystal's, and the bare levels the strained film's.", "hse06_gap_eV": 1.95, "r2scan_rvv10_gap_without_spin_orbit_coupling_eV": 0.79, "spin_orbit_coupling_included": true, "bare_ionisation_energy_eV": 5.39, "bare_electron_affinity_eV": 3.44}, "fit": "2 cells of Cu₂O(110) on 1 of InOF(101), with [1-10] along [10-1], in 52.1 Å² and 180 atoms; the film is strained by +3.5% and −1.1% in the plane and −2.1% along its normal", "values": {"valence_offset_eV": 2.43, "conduction_offset_eV": 1.24, "work_of_separation_J_per_m2": 1.04, "shortest_distance_across_A": 1.84, "interface_dipole_eV": -0.58, "alignment": "staggered (type II), with the lower conduction edge in InOF and the higher valence edge in Cu₂O"}, "standard_errors": {"valence_offset_eV": 0.2, "conduction_offset_eV": 0.2, "interface_dipole_eV": 0.2}, "definitions": {"valence_offset_eV": "The film's valence edge less the substrate's.", "conduction_offset_eV": "The film's conduction edge less the substrate's.", "work_of_separation_J_per_m2": "The energy to part the interface into two relaxed slabs, with the film still strained.", "shortest_distance_across_A": "The shortest distance between an atom of the substrate and one of the film.", "interface_dipole_eV": "How far joining raises the film's levels against the substrate's, from where a common vacuum level puts them.", "standard_errors": "Rough allowances for tied endings, a field in a slab, charge in r²SCAN's bands or a semimetal's gap on the k-mesh. They aren't statistical, and leave out the method's own error."}, "search": ["the learned potential PET-MAD, with D3's dispersion, relaxed 32 placings, and has a work of separation of 1.46 J/m² for this one, against its own bare slabs", "InOF ends, before relaxing and in one cell of its face, in F, O₂ at 0.7 Å, In₄F₂ at 1.5 Å, O₂ at 2.2 Å (the cut goes through a plane of F₂, and leaves it partly filled, with F)", "Cu₂O ends, before relaxing and in one cell of its face, in Cu, Cu₂O₂ at 1.5 Å, Cu₂ at 3.0 Å (the cut goes through a plane of Cu₂, and leaves it partly filled, with Cu)"], "other_endings": [], "bonding": "shortest distance across 1.84 Å (Cu–O, the film's atom first); contacts within 1.17 times their covalent radii and 0.7 Å of both atoms' shortest: Cu–O 3.8 per nm² at 1.84–2.30 Å, Cu–F 1.9 per nm² at 1.85 Å, O–In 3.8 per nm² at 2.25–2.28 Å, Cu–In 1.9 per nm² at 3.20 Å", "structure": {"cell_A": [[6.206, 0.0, 0.0], [0.0, 8.39, 0.0], [0.0, 0.0, 56.0]], "symbols": "F O O In In In In F F O O F F O O In In In In F F O O F F O O In In In In F F O O F F O O In In In In F F O O F F O O In In In In F F O O F F O O In In In In F F O O F F O O In In In In F F O O F Cu Cu Cu O O Cu Cu Cu Cu O O Cu Cu Cu Cu O O Cu Cu Cu Cu O O Cu Cu Cu Cu O O Cu Cu Cu Cu O O Cu Cu Cu Cu O O Cu Cu Cu Cu O O Cu Cu Cu Cu O O Cu Cu Cu Cu O O Cu Cu Cu Cu O O Cu Cu Cu Cu O O Cu Cu Cu Cu O O Cu Cu Cu Cu O O Cu Cu Cu Cu O O Cu Cu Cu Cu O O Cu", "substrate_atoms": 84, "positions_from_the_learned_potential_A": [[1.41, 7.46, 6.67], [1.52, 2.11, 7.26], [4.69, 8.34, 7.29], [2.55, 3.74, 8.06], [5.91, 6.76, 7.93], [2.68, 0.33, 7.88], [5.84, 1.6, 8.11], [0.92, 5.07, 7.7], [4.14, 5.06, 7.62], [0.79, 0.04, 8.93], [3.88, 2.13, 8.73], [0.13, 3.18, 9.49], [3.12, 7.16, 9.35], [5.75, 6.26, 10.04], [2.62, 4.21, 10.12], [0.7, 7.97, 10.94], [3.8, 2.51, 10.89], [0.67, 4.62, 10.95], [3.79, 5.9, 10.9], [5.34, 1.06, 10.92], [2.33, 1.0, 10.98], [4.91, 4.21, 11.71], [1.83, 6.29, 11.72], [4.34, 7.34, 12.37], [1.24, 3.15, 12.37], [3.74, 2.1, 13.02], [0.64, 0.0, 13.02], [4.89, 3.78, 13.82], [1.79, 6.71, 13.82], [4.89, 0.42, 13.82], [1.79, 1.68, 13.82], [3.34, 5.24, 13.82], [0.24, 5.24, 13.82], [2.94, 0.0, 14.61], [6.04, 2.1, 14.61], [2.34, 3.15, 15.27], [5.45, 7.34, 15.27], [1.75, 6.29, 15.92], [4.85, 4.2, 15.92], [2.9, 7.97, 16.72], [6.0, 2.52, 16.72], [2.9, 4.61, 16.72], [6.0, 5.87, 16.72], [1.34, 1.05, 16.72], [4.45, 1.05, 16.72], [0.94, 4.2, 17.51], [4.05, 6.29, 17.51], [0.34, 7.34, 18.17], [3.45, 3.15, 18.17], [5.95, 2.1, 18.82], [2.85, 0.0, 18.82], [0.9, 3.78, 19.62], [4.0, 6.71, 19.62], [0.9, 0.42, 19.62], [4.0, 1.68, 19.62], [5.55, 5.24, 19.62], [2.45, 5.24, 19.62], [5.15, 0.0, 20.41], [2.05, 2.1, 20.41], [4.55, 3.15, 21.07], [1.45, 7.34, 21.07], [4.0, 6.3, 21.73], [0.85, 4.19, 21.73], [5.18, 7.94, 22.51], [1.98, 2.53, 22.48], [5.13, 4.61, 22.48], [2.01, 5.86, 22.42], [3.44, 0.95, 22.75], [0.51, 1.02, 22.53], [3.16, 4.21, 23.25], [0.08, 6.23, 23.42], [2.68, 7.02, 24.04], [5.53, 3.12, 24.02], [1.87, 2.23, 24.64], [5.12, 0.04, 24.59], [3.22, 3.79, 25.26], [0.02, 6.73, 25.53], [3.06, 0.43, 25.05], [0.02, 1.67, 25.55], [1.64, 5.1, 25.82], [4.89, 5.04, 25.73], [1.25, 8.37, 26.09], [4.19, 2.14, 26.11], [3.82, 7.27, 26.43], [0.03, 2.31, 49.33], [1.68, 3.84, 48.55], [4.6, 3.84, 48.55], [0.03, 0.49, 48.77], [3.14, 2.78, 48.65], [3.14, 1.62, 47.25], [0.05, 1.35, 47.08], [4.71, 3.66, 45.76], [1.58, 3.66, 45.77], [3.15, 0.46, 45.8], [0.04, 2.63, 45.73], [0.05, 1.5, 44.31], [3.15, 1.5, 44.31], [1.6, 3.6, 42.84], [4.7, 3.6, 42.84], [0.04, 0.4, 42.84], [3.15, 2.61, 42.84], [3.15, 1.5, 41.38], [0.05, 1.5, 41.38], [4.7, 3.6, 39.91], [1.59, 3.6, 39.91], [3.15, 0.4, 39.91], [0.04, 2.61, 39.91], [0.05, 1.5, 38.44], [3.15, 1.5, 38.44], [1.6, 3.6, 36.98], [4.7, 3.6, 36.98], [0.04, 0.4, 36.98], [3.15, 2.61, 36.98], [3.15, 1.5, 35.51], [0.05, 1.5, 35.51], [4.7, 3.6, 34.04], [1.59, 3.6, 34.04], [3.15, 0.4, 34.04], [0.04, 2.61, 34.04], [0.05, 1.5, 32.58], [3.15, 1.5, 32.57], [1.62, 3.75, 31.17], [4.74, 3.73, 31.17], [0.01, 0.51, 31.02], [3.17, 2.78, 31.27], [3.0, 1.43, 30.04], [0.12, 1.37, 29.35], [5.0, 3.42, 28.36], [1.8, 3.28, 28.32], [3.09, 0.07, 28.83], [0.27, 2.41, 27.78], [3.63, 1.39, 27.68], [0.03, 6.5, 49.33], [1.68, 8.03, 48.55], [4.6, 8.03, 48.55], [0.03, 4.69, 48.77], [3.14, 6.98, 48.65], [3.14, 5.82, 47.25], [0.05, 5.55, 47.08], [4.71, 7.86, 45.76], [1.58, 7.85, 45.77], [3.15, 4.65, 45.8], [0.04, 6.83, 45.73], [0.05, 5.7, 44.31], [3.15, 5.7, 44.31], [1.6, 7.79, 42.84], [4.7, 7.8, 42.84], [0.04, 4.59, 42.84], [3.15, 6.8, 42.84], [3.15, 5.7, 41.38], [0.05, 5.7, 41.38], [4.7, 7.79, 39.91], [1.59, 7.8, 39.91], [3.15, 4.59, 39.91], [0.04, 6.8, 39.91], [0.05, 5.7, 38.44], [3.15, 5.7, 38.44], [1.6, 7.79, 36.98], [4.7, 7.8, 36.98], [0.04, 4.59, 36.98], [3.15, 6.8, 36.98], [3.15, 5.7, 35.51], [0.05, 5.7, 35.51], [4.7, 7.79, 34.04], [1.59, 7.8, 34.04], [3.15, 4.59, 34.04], [0.04, 6.8, 34.04], [0.05, 5.7, 32.58], [3.15, 5.7, 32.57], [1.55, 7.87, 31.17], [4.67, 7.89, 31.2], [0.08, 4.72, 31.01], [3.11, 6.88, 31.2], [3.19, 5.56, 29.89], [0.11, 5.56, 29.35], [4.76, 7.56, 28.6], [1.51, 7.61, 28.3], [3.34, 4.3, 28.52], [0.0, 6.62, 27.84], [3.27, 5.81, 27.45]], "relaxed_positions_A": [[1.41, 7.46, 6.67], [1.52, 2.11, 7.26], [4.69, 8.34, 7.29], [2.55, 3.74, 8.06], [5.91, 6.76, 7.93], [2.68, 0.33, 7.88], [5.84, 1.6, 8.11], [0.92, 5.07, 7.7], [4.14, 5.06, 7.62], [0.79, 0.04, 8.93], [3.88, 2.13, 8.73], [0.13, 3.18, 9.49], [3.12, 7.16, 9.35], [5.75, 6.26, 10.04], [2.62, 4.21, 10.12], [0.7, 7.97, 10.94], [3.8, 2.51, 10.89], [0.67, 4.62, 10.95], [3.79, 5.9, 10.9], [5.34, 1.06, 10.92], [2.33, 1.0, 10.98], [4.91, 4.21, 11.71], [1.83, 6.29, 11.72], [4.34, 7.34, 12.37], [1.24, 3.15, 12.37], [3.74, 2.1, 13.02], [0.64, 0.0, 13.02], [4.89, 3.78, 13.82], [1.79, 6.71, 13.82], [4.89, 0.42, 13.82], [1.79, 1.68, 13.82], [3.34, 5.24, 13.82], [0.24, 5.24, 13.82], [2.94, 0.0, 14.61], [6.04, 2.1, 14.61], [2.34, 3.15, 15.27], [5.45, 7.34, 15.27], [1.75, 6.29, 15.92], [4.85, 4.2, 15.92], [2.9, 7.97, 16.72], [6.0, 2.52, 16.72], [2.9, 4.61, 16.72], [6.0, 5.87, 16.72], [1.34, 1.05, 16.72], [4.45, 1.05, 16.72], [0.94, 4.2, 17.51], [4.05, 6.29, 17.51], [0.34, 7.34, 18.17], [3.45, 3.15, 18.17], [5.95, 2.1, 18.82], [2.85, 0.0, 18.82], [0.9, 3.78, 19.62], [4.0, 6.71, 19.62], [0.9, 0.42, 19.62], [4.0, 1.68, 19.62], [5.55, 5.24, 19.62], [2.45, 5.24, 19.62], [5.15, 0.0, 20.41], [2.05, 2.1, 20.41], [4.55, 3.15, 21.07], [1.45, 7.34, 21.07], [3.99, 6.28, 21.71], [0.84, 4.2, 21.71], [5.15, 7.94, 22.53], [1.94, 2.53, 22.52], [5.11, 4.6, 22.55], [1.99, 5.86, 22.45], [3.44, 0.97, 22.69], [0.49, 1.0, 22.44], [3.14, 4.21, 23.29], [0.07, 6.26, 23.38], [2.71, 7.09, 23.96], [5.63, 3.04, 23.91], [1.86, 2.21, 24.64], [5.11, 0.06, 24.6], [3.11, 3.83, 25.35], [-0.03, 6.73, 25.55], [3.06, 0.43, 25.1], [0.01, 1.69, 25.59], [1.5, 5.15, 25.68], [4.9, 5.0, 25.53], [1.23, 8.36, 26.08], [4.19, 2.18, 26.07], [3.78, 7.14, 26.36], [0.04, 2.3, 49.34], [1.68, 3.83, 48.57], [4.6, 3.83, 48.57], [0.04, 0.48, 48.79], [3.14, 2.77, 48.67], [3.15, 1.61, 47.27], [0.05, 1.35, 47.1], [4.72, 3.65, 45.78], [1.59, 3.65, 45.78], [3.15, 0.45, 45.82], [0.05, 2.63, 45.75], [0.05, 1.49, 44.33], [3.16, 1.49, 44.33], [1.6, 3.59, 42.86], [4.7, 3.59, 42.86], [0.05, 0.39, 42.86], [3.15, 2.6, 42.86], [3.16, 1.49, 41.39], [0.05, 1.49, 41.39], [4.7, 3.59, 39.93], [1.6, 3.59, 39.93], [3.15, 0.39, 39.93], [0.05, 2.6, 39.93], [0.05, 1.49, 38.46], [3.16, 1.49, 38.46], [1.6, 3.59, 36.99], [4.7, 3.59, 36.99], [0.05, 0.39, 36.99], [3.15, 2.6, 36.99], [3.16, 1.49, 35.53], [0.05, 1.49, 35.53], [4.7, 3.59, 34.06], [1.6, 3.59, 34.06], [3.15, 0.39, 34.06], [0.05, 2.6, 34.06], [0.05, 1.49, 32.59], [3.16, 1.49, 32.59], [1.62, 3.74, 31.18], [4.76, 3.72, 31.16], [0.02, 0.53, 31.01], [3.18, 2.77, 31.28], [3.04, 1.43, 30.03], [0.12, 1.39, 29.33], [5.03, 3.44, 28.34], [1.81, 3.31, 28.23], [3.09, 0.07, 28.81], [0.29, 2.41, 27.73], [3.65, 1.37, 27.64], [0.04, 6.49, 49.34], [1.68, 8.02, 48.57], [4.6, 8.02, 48.57], [0.04, 4.68, 48.79], [3.14, 6.97, 48.67], [3.15, 5.81, 47.27], [0.05, 5.54, 47.1], [4.72, 7.85, 45.78], [1.59, 7.84, 45.78], [3.15, 4.64, 45.82], [0.05, 6.82, 45.75], [0.05, 5.69, 44.33], [3.16, 5.69, 44.33], [1.6, 7.78, 42.86], [4.7, 7.79, 42.86], [0.05, 4.59, 42.86], [3.15, 6.79, 42.86], [3.16, 5.69, 41.39], [0.05, 5.69, 41.39], [4.7, 7.78, 39.93], [1.6, 7.79, 39.93], [3.15, 4.59, 39.93], [0.05, 6.79, 39.93], [0.05, 5.69, 38.46], [3.16, 5.69, 38.46], [1.6, 7.78, 36.99], [4.7, 7.79, 36.99], [0.05, 4.59, 36.99], [3.15, 6.79, 36.99], [3.16, 5.69, 35.53], [0.05, 5.69, 35.53], [4.7, 7.78, 34.06], [1.6, 7.79, 34.06], [3.15, 4.59, 34.06], [0.05, 6.79, 34.06], [0.05, 5.69, 32.59], [3.16, 5.69, 32.59], [1.55, 7.88, 31.17], [4.69, 7.9, 31.2], [0.09, 4.73, 31.01], [3.12, 6.89, 31.24], [3.19, 5.6, 29.92], [0.1, 5.6, 29.36], [4.76, 7.58, 28.58], [1.5, 7.62, 28.25], [3.34, 4.28, 28.59], [-0.02, 6.61, 27.81], [3.34, 5.71, 27.45]], "largest_force_eV_per_A": 0.035}, "notes_on_the_results": {"warnings": ["InOF's bare levels, and so the dipole, are those of its partly filled plane, and may be far from a real surface's. So may the line-up, where the crystals hardly bond.", "Cu₂O's bare levels, and so the dipole, are those of its partly filled plane, and may be far from a real surface's. So may the line-up, where the crystals hardly bond.", "In r²SCAN's narrower gaps the two crystals' bands overlap, so charge that passes between them may make the offsets too small.", "Alone, the slab of Cu₂O has rearranged, moving an atom of Cu by 1.9 Å. Its bare levels are that slab's, and the work is measured against it.", "The joined cell is the search's own, and wasn't started again from the lower bare film, so it may not be the lowest. A lower one would have a higher work, and could have another line-up and dipole.", "The comparison with measurements had each search's own bare slabs and joined cell, so it doesn't test a work that is found this way."]}, "run_times": ["structure search with the learned potential PET-MAD and D3 (180 atoms): 542 s on 16 vCPUs (AMD EPYC).", "r²SCAN+rVV10 potentials and edges of a bulk crystal in our DFT code, 2 runs (6 to 12 atoms): 6 to 18 s each on 16 vCPUs (AMD EPYC).", "HSE06 band edges of a bulk crystal in our DFT code, 2 runs (6 to 12 atoms): 9 to 10 s each on 16 vCPUs (AMD EPYC).", "r²SCAN+rVV10 relaxation of a slab in our DFT code, 3 runs (84 to 180 atoms): 61 to 614 s each on 16 vCPUs (AMD EPYC).", "r²SCAN+rVV10 single point of a slab in our DFT code, 3 runs (84 to 180 atoms): 39 to 407 s each on 16 vCPUs (AMD EPYC).", "r²SCAN+rVV10 relaxation of the film that starts from the table's slab in our DFT code (96 atoms): 209 s on 16 vCPUs (Intel Xeon).", "r²SCAN+rVV10 single point of the film that starts from the table's slab in our DFT code (96 atoms): 156 s on 16 vCPUs (Intel Xeon).", "HSE06 band edges of InOF, at listed points and over the zone, in our DFT code (12 atoms): 18 s on 16 vCPUs (Intel Xeon).", "HSE06 band edges of Cu₂O, at listed points and over the zone, in our DFT code (6 atoms): 9 s on 16 vCPUs (AMD EPYC)."]}